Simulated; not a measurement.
{"material": "P4mm BaTiO₃(100) on F-43m LiAlGe(110)", "family": "junctions of semiconductors and insulators", "design": {"substrate": "LiAlGe", "film": "BaTiO3", "fit": 1}, "method": "One abrupt interface between two stoichiometric slabs in vacuum, at 0 K, with the film strained to the substrate. Indices are on the axes of each space group's standard setting. Each crystal was relaxed beforehand in r²SCAN+rVV10 in VASP. The learned potential PET-MAD ranked its faces and endings, and with D3 chose the arrangement, and but for magnetic metals and some other magnets set the film's thinning and inner displacements and each slab's far face, which DFT holds as they are. r²SCAN+rVV10 in our DFT code (PAW, 480 eV, dipole correction) relaxed up to 6 Å on each side of the interface, and the same atoms of each slab alone, for up to three pairs of endings. The values are those of the pair with the highest work of separation less the cost of its two cuts, which is the potential's less what the bare slabs gain in DFT. Band edges are those of the unstrained bulk crystals in HSE06, plus any spin–orbit shift from r²SCAN in VASP, lined up by the atoms' potentials in each slab's middle, and followed to the interface along any field there.", "check_against_measurements": {"summary": "The valence offsets were compared with published measurements on 103 pairs, whatever face was measured, and the conduction offsets on 40, many of them derived from measured gaps. They were 0.91 and 0.93 eV off (root mean square). Half of the valence offsets were within 0.38 eV, but 19 missed by over 1 eV, and the worst by 3.9 eV. Sorted afterwards, those with a face that is said to be made neutral by a partly filled plane, or with a warning of a field, did no better than predicting no change, and those with a gap of over 6 eV were about 1.2 eV off. The work and the dipole are unchecked. About a fifth of the library was added after this comparison: most of its magnets, ordered alloys and semimetals, every crystal of over 24 atoms, and those with Pr, Nd or a noble gas.", "properties": {"valence offset": {"bar": "missed, with a mean error in a change of 0.92 eV, against a bar of 0.35 and 1.76 for predicting no change", "least_change_taken_as_resolved": "0.95 eV"}, "conduction offset": {"bar": "missed, with a mean error in a change of 0.70 eV, against a bar of 0.35 and 1.42 for predicting no change", "least_change_taken_as_resolved": "0.95 eV"}}}, "known_limit": "Our DFT code often warns that a k-mesh, which is shifted off Γ, lacks the crystal's symmetry. For 107 bulk crystals with that warning, the HSE06 gaps were within 0.1 eV of VASP's. Its effect on the slabs is untested.", "warnings": ["Nothing tests how far the two crystals would react in time, or whether this interface could be grown. Other faces, endings or oxygen contents can give very different values."], "caution": "Some of these results are doubtful; see the notes after them.", "substrate": {"formula": "LiAlGe", "space_group": "F-43m", "lattice_lengths_A": [5.951, 5.951, 5.951], "face": "(110)", "cells_in_the_ending": 1, "outer_planes_before_relaxing": "LiAlGe, LiAlGe at 2.1 Å", "on_the_relaxed_bare_face": "each element's outermost atom lies at a depth of 0.0 Å for Li, 0.2 Å for Ge and 0.8 Å for Al", "hse06_gap_eV": 0.32, "r2scan_rvv10_gap_without_spin_orbit_coupling_eV": 0.25, "spin_orbit_coupling_included": true, "bare_ionisation_energy_eV": 3.9, "bare_electron_affinity_eV": 3.57}, "film": {"formula": "BaTiO3", "space_group": "P4mm", "lattice_lengths_A": [3.976, 3.976, 4.038], "face": "(100)", "cells_in_the_ending": 1, "outer_planes_before_relaxing": "TiO₂, BaO at 2.0 Å", "on_the_relaxed_bare_face": "each element's outermost atom lies at a depth of 0.0 Å for O, 0.1 Å for Ti and 1.9 Å for Ba", "note": "The lattice lengths are the unstrained crystal's, and the bare levels the strained film's.", "hse06_gap_eV": 3.28, "r2scan_rvv10_gap_without_spin_orbit_coupling_eV": 2.21, "spin_orbit_coupling_included": true, "bare_ionisation_energy_eV": 7.43, "bare_electron_affinity_eV": 4.15}, "fit": "3 cells of BaTiO₃(100) on 2 of LiAlGe(110), with [001] along [1-10], in 50.1 Å² and 141 atoms; the film is strained by +4.2% and −0.2% in the plane and −0.9% along its normal", "values": {"valence_offset_eV": -3.65, "conduction_offset_eV": -0.69, "work_of_separation_J_per_m2": 1.22, "shortest_distance_across_A": 1.89, "interface_dipole_eV": -0.12, "alignment": "a broken gap (type III), with the lower conduction edge in BaTiO₃ and the higher valence edge in LiAlGe"}, "standard_errors": {"valence_offset_eV": 0.2, "conduction_offset_eV": 0.2, "interface_dipole_eV": 0.2}, "definitions": {"valence_offset_eV": "The film's valence edge less the substrate's.", "conduction_offset_eV": "The film's conduction edge less the substrate's.", "work_of_separation_J_per_m2": "The energy to part the interface into two relaxed slabs, with the film still strained.", "shortest_distance_across_A": "The shortest distance between an atom of the substrate and one of the film.", "interface_dipole_eV": "How far joining raises the film's levels against the substrate's, from where a common vacuum level puts them.", "standard_errors": "Rough allowances for tied endings, a field in a slab, charge in r²SCAN's bands or a semimetal's gap on the k-mesh. They aren't statistical, and leave out the method's own error."}, "search": ["the learned potential PET-MAD, with D3's dispersion, relaxed 32 placings of 2 pairs of endings, and has a work of separation of 1.35 J/m² for this one", "LiAlGe ends, before relaxing and in one cell of its face, in LiAlGe, LiAlGe at 2.1 Å", "BaTiO₃ ends, before relaxing and in one cell of its face, in TiO₂, BaO at 2.0 Å"], "other_endings": ["in the same DFT with BaTiO₃ ending in BaO, TiO₂ at 2.0 Å, which ranks 0.41 J/m² behind: valence offset −2.72 eV, conduction offset +0.24 eV, dipole −2.63 eV and work of separation 0.81 J/m², with a bare ionisation energy of 3.99 eV for BaTiO₃ and O–Li nearest across (its joined cell's furthest atom, of Li, moved 1.73 Å; less sure, for a field in a slab and a rearranged joined cell)"], "bonding": "shortest distance across 1.89 Å (O–Al, the film's atom first); contacts within 1.17 times their covalent radii and 0.7 Å of both atoms' shortest: O–Al 4.0 per nm² at 1.89–1.93 Å, O–Li 6.0 per nm² at 1.93–2.07 Å, Ti–Ge 4.0 per nm² at 2.56–2.72 Å", "structure": {"cell_A": [[4.208, 0.0, 0.0], [0.0, 11.903, 0.0], [0.0, 0.0, 56.0]], "symbols": "Li Al Ge Li Al Ge Li Al Ge Li Al Ge Li Al Ge Li Al Ge Li Al Ge Li Al Ge Li Al Ge Li Al Ge Li Al Ge Li Al Ge Li Al Ge Li Al Ge Li Al Ge Li Al Ge Li Al Ge Li Al Ge Li Al Ge Li Al Ge Li Al Ge Li Al Ge Ba O Ti O O Ba O Ti O O Ba O Ti O O Ba O Ti O O Ba O Ti O O Ba O Ti O O Ba O Ti O O Ba O Ti O O Ba O Ti O O Ba O Ti O O Ba O Ti O O Ba O Ti O O Ba O Ti O O Ba O Ti O O Ba O Ti O O", "substrate_atoms": 66, "positions_from_the_learned_potential_A": [[4.21, 11.74, 7.4], [4.21, 2.59, 8.18], [2.1, 1.44, 7.62], [2.1, 3.01, 9.87], [2.1, 6.01, 9.77], [0.0, 4.51, 9.81], [0.0, 11.9, 11.94], [0.0, 2.97, 11.93], [2.1, 1.48, 11.95], [2.1, 2.98, 14.04], [2.1, 0.0, 14.04], [0.0, 4.46, 14.04], [0.0, 5.95, 16.14], [0.0, 2.98, 16.14], [2.1, 1.49, 16.14], [2.1, 2.98, 18.24], [2.1, 0.0, 18.24], [0.0, 4.46, 18.24], [0.0, 0.0, 20.35], [0.0, 2.98, 20.35], [2.1, 1.49, 20.35], [2.1, 2.98, 22.45], [2.1, 5.95, 22.45], [0.0, 4.46, 22.45], [4.21, 11.89, 24.58], [4.21, 2.98, 24.61], [2.1, 1.48, 24.52], [2.11, 3.1, 26.53], [2.1, 11.82, 26.58], [0.0, 4.51, 26.78], [0.36, 11.68, 29.53], [0.05, 2.68, 28.75], [2.17, 1.49, 28.42], [4.21, 5.79, 7.4], [4.21, 8.54, 8.18], [2.1, 7.39, 7.62], [2.1, 8.96, 9.87], [2.1, 0.06, 9.77], [0.0, 10.46, 9.81], [0.0, 5.95, 11.94], [0.0, 8.92, 11.93], [2.1, 7.43, 11.95], [2.1, 8.93, 14.04], [2.1, 5.95, 14.04], [0.0, 10.41, 14.04], [0.0, 11.9, 16.14], [0.0, 8.93, 16.14], [2.1, 7.44, 16.14], [2.1, 8.93, 18.24], [2.1, 5.95, 18.24], [0.0, 10.41, 18.24], [0.0, 5.95, 20.35], [0.0, 8.93, 20.35], [2.1, 7.44, 20.35], [2.1, 8.93, 22.45], [2.1, 11.9, 22.45], [0.0, 10.41, 22.45], [0.01, 5.94, 24.58], [0.0, 8.92, 24.58], [2.11, 7.42, 24.5], [2.1, 8.9, 26.64], [2.1, 5.98, 26.63], [4.2, 10.4, 26.68], [0.05, 5.92, 29.08], [4.16, 8.84, 28.77], [2.07, 7.41, 28.63], [0.2, 8.12, 48.54], [2.1, 10.13, 48.6], [2.33, 10.09, 46.72], [4.18, 10.11, 46.72], [2.16, 8.14, 46.7], [0.16, 8.11, 44.7], [2.13, 10.13, 44.71], [2.34, 10.04, 42.75], [4.16, 10.13, 42.76], [2.15, 8.17, 42.76], [0.16, 8.11, 40.78], [2.14, 10.14, 40.79], [2.34, 10.04, 38.81], [4.16, 10.13, 38.82], [2.15, 8.17, 38.82], [0.16, 8.11, 36.84], [2.14, 10.14, 36.85], [2.34, 10.1, 34.95], [4.17, 10.15, 34.88], [2.15, 8.19, 34.88], [0.1, 8.09, 33.0], [2.27, 10.18, 32.89], [2.28, 10.0, 31.05], [4.07, 9.88, 30.34], [2.04, 8.13, 31.29], [0.2, 0.19, 48.54], [2.1, 2.19, 48.6], [2.33, 2.16, 46.72], [4.18, 2.18, 46.72], [2.16, 0.21, 46.7], [0.16, 0.18, 44.7], [2.13, 2.2, 44.71], [2.34, 2.11, 42.75], [4.16, 2.2, 42.76], [2.15, 0.24, 42.76], [0.16, 0.17, 40.78], [2.14, 2.2, 40.79], [2.34, 2.11, 38.81], [4.16, 2.2, 38.82], [2.15, 0.24, 38.82], [0.16, 0.17, 36.84], [2.14, 2.2, 36.85], [2.32, 2.15, 34.92], [4.14, 2.17, 34.84], [2.12, 0.24, 34.85], [0.12, 0.27, 32.86], [2.15, 2.16, 32.75], [2.13, 2.48, 30.83], [0.02, 2.47, 30.63], [1.83, 11.73, 30.8], [0.2, 4.15, 48.54], [2.1, 6.16, 48.6], [2.33, 6.13, 46.72], [4.18, 6.15, 46.72], [2.16, 4.18, 46.7], [0.16, 4.15, 44.7], [2.13, 6.17, 44.71], [2.34, 6.08, 42.75], [4.16, 6.16, 42.76], [2.15, 4.2, 42.76], [0.16, 4.14, 40.78], [2.14, 6.17, 40.79], [2.34, 6.08, 38.81], [4.16, 6.16, 38.82], [2.15, 4.2, 38.82], [0.16, 4.14, 36.84], [2.14, 6.17, 36.85], [2.31, 6.08, 34.92], [4.14, 6.13, 34.9], [2.13, 4.14, 34.88], [0.09, 4.18, 32.88], [2.08, 6.09, 33.0], [2.3, 6.26, 31.04], [4.09, 6.16, 30.99], [2.08, 4.28, 30.82]], "relaxed_positions_A": [[4.21, 11.74, 7.4], [4.21, 2.59, 8.18], [2.1, 1.44, 7.62], [2.1, 3.01, 9.87], [2.1, 6.01, 9.77], [0.0, 4.51, 9.81], [0.0, 11.9, 11.94], [0.0, 2.97, 11.93], [2.1, 1.48, 11.95], [2.1, 2.98, 14.04], [2.1, 0.0, 14.04], [0.0, 4.46, 14.04], [0.0, 5.95, 16.14], [0.0, 2.98, 16.14], [2.1, 1.49, 16.14], [2.1, 2.98, 18.24], [2.1, 0.0, 18.24], [0.0, 4.46, 18.24], [0.0, 0.0, 20.35], [0.0, 2.98, 20.35], [2.1, 1.49, 20.35], [2.1, 2.98, 22.45], [2.1, 5.95, 22.45], [0.0, 4.46, 22.45], [4.2, 11.88, 24.58], [4.21, 2.98, 24.6], [2.1, 1.49, 24.54], [2.11, 3.12, 26.53], [2.1, 11.85, 26.59], [0.01, 4.52, 26.82], [0.37, 11.71, 29.57], [0.03, 2.72, 28.79], [2.14, 1.51, 28.45], [4.21, 5.79, 7.4], [4.21, 8.54, 8.18], [2.1, 7.39, 7.62], [2.1, 8.96, 9.87], [2.1, 0.06, 9.77], [0.0, 10.46, 9.81], [0.0, 5.95, 11.94], [0.0, 8.92, 11.93], [2.1, 7.43, 11.95], [2.1, 8.93, 14.04], [2.1, 5.95, 14.04], [0.0, 10.41, 14.04], [0.0, 11.9, 16.14], [0.0, 8.93, 16.14], [2.1, 7.44, 16.14], [2.1, 8.93, 18.24], [2.1, 5.95, 18.24], [0.0, 10.41, 18.24], [0.0, 5.95, 20.35], [0.0, 8.93, 20.35], [2.1, 7.44, 20.35], [2.1, 8.93, 22.45], [2.1, 11.9, 22.45], [0.0, 10.41, 22.45], [0.0, 5.93, 24.59], [0.0, 8.92, 24.58], [2.11, 7.43, 24.52], [2.1, 8.93, 26.62], [2.1, 6.01, 26.66], [4.2, 10.43, 26.74], [0.05, 5.97, 29.08], [4.18, 8.88, 28.81], [2.08, 7.48, 28.69], [0.18, 8.07, 48.56], [2.08, 10.08, 48.62], [2.31, 10.04, 46.74], [4.16, 10.06, 46.74], [2.14, 8.09, 46.71], [0.15, 8.06, 44.71], [2.11, 10.08, 44.72], [2.32, 9.99, 42.77], [4.14, 10.08, 42.77], [2.13, 8.12, 42.77], [0.14, 8.06, 40.8], [2.12, 10.09, 40.8], [2.32, 9.99, 38.83], [4.14, 10.08, 38.83], [2.13, 8.12, 38.83], [0.14, 8.06, 36.86], [2.12, 10.09, 36.86], [2.33, 10.05, 34.93], [4.15, 10.1, 34.88], [2.13, 8.13, 34.9], [0.09, 8.03, 33.0], [2.22, 10.14, 32.91], [2.25, 9.95, 31.06], [4.1, 9.88, 30.42], [2.08, 8.09, 31.36], [0.18, 0.14, 48.56], [2.08, 2.14, 48.62], [2.31, 2.11, 46.74], [4.16, 2.13, 46.74], [2.14, 0.16, 46.71], [0.15, 0.13, 44.71], [2.11, 2.15, 44.72], [2.32, 2.06, 42.77], [4.14, 2.15, 42.77], [2.13, 0.19, 42.77], [0.14, 0.12, 40.8], [2.12, 2.15, 40.8], [2.32, 2.06, 38.83], [4.14, 2.15, 38.83], [2.13, 0.19, 38.83], [0.14, 0.12, 36.86], [2.12, 2.15, 36.86], [2.31, 2.1, 34.9], [4.13, 2.11, 34.85], [2.1, 0.18, 34.88], [0.12, 0.19, 32.88], [2.13, 2.1, 32.8], [2.2, 2.36, 30.87], [-0.04, 2.38, 30.7], [1.89, 11.74, 30.85], [0.18, 4.1, 48.56], [2.08, 6.11, 48.62], [2.31, 6.08, 46.74], [4.16, 6.09, 46.74], [2.14, 4.13, 46.71], [0.15, 4.1, 44.71], [2.11, 6.12, 44.72], [2.32, 6.03, 42.77], [4.14, 6.11, 42.77], [2.13, 4.15, 42.77], [0.14, 4.09, 40.8], [2.12, 6.12, 40.8], [2.32, 6.03, 38.83], [4.14, 6.11, 38.83], [2.13, 4.15, 38.83], [0.14, 4.09, 36.86], [2.12, 6.12, 36.86], [2.3, 6.04, 34.92], [4.13, 6.08, 34.92], [2.12, 4.09, 34.9], [0.1, 4.13, 32.89], [2.07, 6.04, 33.01], [2.29, 6.16, 31.06], [4.08, 6.09, 31.0], [2.06, 4.2, 30.85]], "largest_force_eV_per_A": 0.035}, "notes_on_the_results": {"warnings": ["The slab of BaTiO₃ carries a field, by which its levels are put 0.29 eV lower at the interface than in its middle. The values are less sure for that.", "In the slab of BaTiO₃, the elements' potentials have shifted from the bulk's by amounts that differ by 0.49 eV, and their mean places its edges.", "In r²SCAN's narrower gaps the two crystals' bands overlap, so charge that passes between them may make the offsets too small.", "The crystals have begun to react or mix, and the values include that. These atoms have lost at least half of their shortest bonds to their own crystal, and are bonded to the other: 1 O of BaTiO₃ (from Ti to Li)."]}, "run_times": ["structure search with the learned potential PET-MAD and D3 (141 atoms): 306 s on 16 vCPUs (AMD EPYC).", "r²SCAN+rVV10 potentials and edges of a bulk crystal in our DFT code, 2 runs (3 to 5 atoms): 5 to 7 s each on 16 vCPUs (AMD EPYC, Intel Xeon).", "HSE06 band edges of a bulk crystal in our DFT code, 2 runs (3 to 5 atoms): 5 to 14 s each on 16 vCPUs (AMD EPYC, Intel Xeon).", "r²SCAN+rVV10 relaxation of a slab in our DFT code, 2 runs (141 atoms): 3,212 to 3,875 s each on 16 vCPUs (Intel Xeon).", "r²SCAN+rVV10 single point of a slab in our DFT code (141 atoms): 1,013 s on 16 vCPUs (Intel Xeon).", "r²SCAN+rVV10 relaxation of a slab in our DFT code, 4 runs (66 to 141 atoms): 61 to 526 s each on 16 vCPUs (AMD EPYC, Intel Xeon).", "r²SCAN+rVV10 single point of a slab in our DFT code, 4 runs (66 to 141 atoms): 52 to 157 s each on 16 vCPUs (AMD EPYC, Intel Xeon)."]}